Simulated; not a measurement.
{"material": "amorphous Si₄₅La₃₆Ta₁₉ oxide", "family": "silicate, aluminate and oxynitride glasses", "design": {"Al": 0, "Mg": 0, "Sr": 0, "La": 36, "Y": 0, "Sc": 0, "Ta": 19, "Ti": 0, "nitrogen": 0}, "nominal_atomic_percent": {"Si": 15.44, "La": 12.35, "Ta": 6.52, "O": 65.69}, "method": "One small cell of this glass, which a learned potential quenched from the melt. r²SCAN in the DFT code relaxed the atoms without spin, in a cell whose volume the potential had set, and HSE06 was run on the result. A gap lies between a cell's highest filled and lowest empty levels at Γ, so tail and defect states count. The formation energy is from the elements' crystals and O₂ and N₂ molecules, with no correction. The quench is many orders of magnitude faster than any real melt's, and the glass has no hydrogen or pores, so a deposited film may be denser or lighter. This composition may crystallise or unmix when it is really melted.", "check_against_measurements": "None of these values has been checked against measurements.", "atoms_in_the_cell": {"La": 11, "O": 53, "Si": 12, "Ta": 5}, "shows_crystalline_order": false, "formation_energy_ev_per_atom": -3.277, "r2scan_gap_ev": 4.274, "hse06_gap_ev": 5.437, "relaxation": {"converged": true, "steps": 12, "energy_change_ev": -0.151, "largest_force_left_ev_per_angstrom": 0.02}, "structure_from_the_learned_potential": {"cubic_cell_side_angstrom": 10.634, "positions_angstrom": {"La": [[4.774, 0.717, 2.759], [0.471, 6.126, 5.717], [7.461, 9.29, 0.996], [2.891, 3.665, 8.094], [1.833, 5.795, 1.531], [9.213, 6.179, 9.822], [7.068, 4.777, 6.862], [1.842, 10.37, 7.039], [7.936, 0.457, 5.891], [0.809, 9.591, 0.738], [5.761, 5.494, 1.043]], "O": [[9.212, 10.214, 10.448], [2.389, 0.558, 1.818], [4.645, 2.367, 7.133], [5.602, 6.628, 4.893], [3.271, 6.906, 9.006], [8.379, 2.436, 0.222], [5.707, 5.658, 9.22], [8.896, 9.618, 7.801], [6.503, 2.314, 8.988], [3.662, 10.614, 8.423], [6.435, 10.36, 8.024], [8.075, 7.302, 3.528], [3.421, 2.096, 4.7], [7.081, 8.827, 5.74], [1.358, 7.947, 7.363], [1.219, 2.088, 3.76], [4.367, 8.985, 3.854], [9.024, 3.407, 3.284], [2.753, 7.008, 4.737], [6.785, 9.953, 3.197], [8.971, 1.45, 8.47], [1.767, 2.142, 6.638], [0.215, 3.643, 5.295], [2.4, 3.114, 1.621], [5.319, 3.898, 5.106], [10.522, 10.227, 2.732], [3.59, 4.687, 0.122], [8.9, 5.2, 5.392], [1.172, 5.48, 8.075], [3.749, 2.243, 9.905], [3.962, 5.366, 2.931], [5.041, 2.863, 1.558], [10.589, 5.932, 3.15], [9.651, 7.814, 1.489], [0.547, 10.568, 8.93], [4.289, 5.47, 7.033], [8.46, 4.076, 8.724], [2.493, 4.363, 5.33], [8.263, 2.771, 5.771], [0.073, 2.061, 1.41], [7.47, 8.007, 9.71], [5.813, 1.256, 4.904], [0.908, 7.306, 10.025], [10.282, 10.542, 5.451], [5.41, 7.791, 7.701], [1.867, 9.515, 4.516], [5.568, 0.077, 0.163], [10.342, 8.142, 4.258], [2.269, 8.059, 2.306], [5.996, 7.582, 2.074], [8.059, 4.975, 0.979], [8.199, 6.803, 7.526], [10.621, 4.67, 0.544]], "Si": [[3.742, 3.141, 0.643], [9.264, 3.692, 4.883], [4.818, 2.364, 5.528], [2.857, 8.371, 3.792], [1.481, 1.856, 2.19], [9.564, 10.614, 8.928], [1.673, 6.963, 8.614], [9.623, 7.241, 3.019], [4.675, 6.476, 8.288], [0.215, 9.728, 4.2], [8.073, 2.593, 9.264], [1.783, 2.816, 5.128]], "Ta": [[6.385, 8.176, 3.955], [7.235, 8.425, 7.829], [4.102, 5.455, 4.76], [5.203, 0.78, 9.095], [9.365, 3.548, 1.409]]}}, "structure_relaxed_by_dft": {"cubic_cell_side_angstrom": 10.634, "positions_angstrom": {"La": [[4.727, 0.719, 2.783], [0.505, 6.119, 5.729], [7.416, 9.35, 0.918], [2.9, 3.624, 8.084], [1.803, 5.797, 1.493], [9.188, 6.203, 9.836], [7.07, 4.783, 6.849], [1.854, 10.341, 7.024], [7.955, 0.466, 5.883], [0.796, 9.588, 0.749], [5.763, 5.437, 1.061]], "O": [[9.243, 10.208, 10.444], [2.382, 0.59, 1.826], [4.684, 2.344, 7.115], [5.624, 6.603, 4.862], [3.298, 6.977, 9.015], [8.343, 2.436, 0.241], [5.694, 5.681, 9.292], [8.923, 9.61, 7.812], [6.472, 2.33, 9.02], [3.655, 10.612, 8.423], [6.428, 10.332, 8.131], [8.1, 7.3, 3.56], [3.425, 2.061, 4.695], [7.106, 8.82, 5.756], [1.335, 7.954, 7.395], [1.203, 2.115, 3.755], [4.382, 8.96, 3.835], [9.034, 3.403, 3.285], [2.76, 7.021, 4.754], [6.799, 9.928, 3.19], [8.925, 1.45, 8.491], [1.767, 2.131, 6.622], [0.207, 3.651, 5.32], [2.344, 3.149, 1.612], [5.28, 3.906, 5.091], [10.532, 10.229, 2.734], [3.556, 4.704, 0.127], [8.891, 5.211, 5.374], [1.241, 5.481, 8.079], [3.708, 2.245, 9.926], [3.946, 5.399, 2.927], [4.98, 2.878, 1.571], [10.581, 5.907, 3.13], [9.649, 7.805, 1.487], [0.552, 10.617, 8.903], [4.291, 5.466, 7.075], [8.419, 4.084, 8.735], [2.495, 4.36, 5.309], [8.254, 2.791, 5.76], [0.044, 2.05, 1.413], [7.509, 8.006, 9.682], [5.846, 1.289, 4.87], [0.929, 7.273, 10.045], [10.293, 10.532, 5.44], [5.486, 7.735, 7.688], [1.888, 9.521, 4.506], [5.511, 0.094, 0.194], [10.377, 8.125, 4.24], [2.271, 8.047, 2.309], [6.039, 7.571, 2.065], [8.067, 4.991, 0.998], [8.252, 6.779, 7.539], [10.598, 4.629, 0.509]], "Si": [[3.692, 3.157, 0.645], [9.27, 3.705, 4.883], [4.819, 2.359, 5.508], [2.864, 8.367, 3.788], [1.453, 1.875, 2.183], [9.574, 10.629, 8.923], [1.698, 6.967, 8.625], [9.637, 7.232, 3.013], [4.687, 6.478, 8.314], [0.234, 9.71, 4.192], [8.036, 2.602, 9.276], [1.779, 2.818, 5.123]], "Ta": [[6.415, 8.173, 3.902], [7.283, 8.398, 7.783], [4.103, 5.474, 4.75], [5.186, 0.77, 9.102], [9.353, 3.548, 1.402]]}}, "run_times": ["a learned potential's quench at 7 K/ps in LAMMPS, 4 melts to a run, 4 runs (402 to 403 atoms): 3,059 to 3,662 s each on 4 vCPUs (AMD EPYC, Intel Xeon).", "a learned potential's quench of 6 small cells in LAMMPS (76 atoms): 213 s on 4 vCPUs (AMD EPYC).", "r²SCAN relaxation, 6 runs (76 to 82 atoms): 70 to 160 s each on 16 vCPUs (AMD EPYC, Intel Xeon).", "r²SCAN single point, 6 runs (76 to 82 atoms): 7 to 13 s each on 16 vCPUs (AMD EPYC, Intel Xeon).", "HSE06 single point, 6 runs (76 to 82 atoms): 18 to 78 s each on 16 vCPUs (AMD EPYC, Intel Xeon)."]}